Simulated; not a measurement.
{"material": "amorphous Si₇₆Y₁₄Al₁₀ oxide", "family": "silicate, aluminate and oxynitride glasses", "design": {"Al": 10, "Mg": 0, "Sr": 0, "La": 0, "Y": 14, "Sc": 0, "Ta": 0, "Ti": 0, "nitrogen": 0}, "nominal_atomic_percent": {"Si": 26.39, "Y": 4.86, "Al": 3.47, "O": 65.28}, "method": "One small cell of this glass, which a learned potential quenched from the melt. r²SCAN in the DFT code relaxed the atoms without spin, in a cell whose volume the potential had set, and HSE06 was run on the result. A gap lies between a cell's highest filled and lowest empty levels at Γ, so tail and defect states count. The formation energy is from the elements' crystals and O₂ and N₂ molecules, with no correction. The quench is many orders of magnitude faster than any real melt's, and the glass has no hydrogen or pores, so a deposited film may be denser or lighter. This composition may crystallise or unmix when it is really melted.", "check_against_measurements": "None of these values has been checked against measurements.", "atoms_in_the_cell": {"Al": 3, "O": 51, "Si": 21, "Y": 3}, "shows_crystalline_order": false, "formation_energy_ev_per_atom": -3.035, "r2scan_gap_ev": 5.072, "hse06_gap_ev": 6.186, "relaxation": {"converged": true, "steps": 7, "energy_change_ev": -0.085, "largest_force_left_ev_per_angstrom": 0.031}, "structure_from_the_learned_potential": {"cubic_cell_side_angstrom": 10.438, "positions_angstrom": {"Al": [[2.513, 3.784, 6.061], [2.778, 9.282, 3.497], [3.322, 1.017, 6.893]], "O": [[4.204, 10.104, 6.397], [4.874, 5.446, 10.427], [0.278, 5.392, 9.378], [7.004, 2.111, 9.036], [10.244, 0.495, 8.059], [9.822, 4.671, 4.246], [4.925, 5.843, 7.875], [0.312, 9.648, 0.005], [7.04, 4.749, 9.062], [1.267, 4.0, 7.263], [1.958, 3.02, 4.572], [6.242, 5.459, 4.293], [2.989, 0.651, 3.71], [9.554, 5.466, 6.901], [6.841, 1.702, 1.202], [8.44, 6.813, 4.853], [1.062, 1.722, 10.131], [4.012, 3.788, 1.892], [8.978, 1.037, 10.343], [9.246, 3.428, 8.409], [4.551, 8.82, 9.271], [4.212, 8.381, 3.091], [3.817, 2.576, 6.316], [2.602, 7.08, 7.036], [6.791, 7.78, 2.952], [7.1, 3.406, 6.759], [9.689, 10.214, 5.349], [0.439, 1.089, 3.55], [0.636, 6.695, 5.286], [10.033, 9.21, 2.67], [0.685, 8.8, 7.017], [2.348, 5.553, 0.611], [4.906, 7.564, 5.934], [5.559, 10.137, 2.154], [6.313, 2.391, 3.631], [6.814, 10.015, 9.889], [0.35, 7.242, 0.916], [3.673, 5.109, 5.744], [6.465, 9.121, 7.396], [6.598, 7.305, 9.394], [3.474, 0.957, 0.63], [2.043, 9.056, 1.882], [2.079, 8.706, 4.889], [8.275, 0.613, 3.236], [3.217, 3.339, 9.9], [8.186, 5.681, 2.474], [6.105, 9.525, 4.746], [2.953, 1.036, 8.535], [0.023, 4.738, 1.561], [1.574, 0.801, 6.016], [8.698, 3.073, 2.499]], "Si": [[5.869, 5.844, 9.209], [5.407, 9.1, 6.153], [7.61, 3.435, 8.269], [2.683, 1.803, 9.897], [0.739, 5.717, 0.473], [6.131, 8.824, 8.964], [7.572, 1.958, 2.685], [9.319, 4.544, 2.686], [0.502, 8.778, 1.366], [1.517, 7.788, 6.052], [10.387, 0.62, 9.7], [9.677, 10.434, 3.709], [10.37, 4.551, 8.004], [7.344, 6.42, 3.67], [9.686, 5.885, 5.341], [1.725, 1.468, 4.416], [7.389, 1.083, 10.197], [5.743, 8.961, 3.268], [0.261, 10.302, 6.638], [3.622, 4.531, 0.531], [4.034, 6.419, 6.651]], "Y": [[5.631, 3.745, 5.346], [4.563, 1.816, 2.354], [4.009, 9.277, 0.769]]}}, "structure_relaxed_by_dft": {"cubic_cell_side_angstrom": 10.438, "positions_angstrom": {"Al": [[2.522, 3.773, 6.058], [2.769, 9.252, 3.517], [3.32, 1.003, 6.895]], "O": [[4.162, 10.06, 6.418], [4.847, 5.475, 10.407], [0.293, 5.39, 9.364], [7.023, 2.104, 9.037], [10.252, 0.499, 8.043], [9.837, 4.698, 4.241], [4.963, 5.854, 7.857], [0.368, 9.657, 10.434], [7.031, 4.737, 9.095], [1.264, 3.992, 7.255], [1.945, 3.021, 4.555], [6.3, 5.447, 4.297], [2.983, 0.636, 3.711], [9.52, 5.433, 6.901], [6.875, 1.694, 1.201], [8.469, 6.835, 4.85], [1.059, 1.744, 10.105], [3.991, 3.77, 1.838], [9.002, 1.001, 10.348], [9.256, 3.424, 8.437], [4.556, 8.816, 9.302], [4.199, 8.365, 3.093], [3.82, 2.551, 6.298], [2.636, 7.087, 7.05], [6.786, 7.795, 2.976], [7.115, 3.43, 6.784], [9.697, 10.167, 5.342], [0.44, 1.07, 3.537], [0.663, 6.66, 5.346], [9.976, 9.211, 2.645], [0.711, 8.798, 7.056], [2.336, 5.574, 0.612], [4.909, 7.555, 5.895], [5.541, 10.124, 2.143], [6.308, 2.389, 3.616], [6.819, 10.014, 9.879], [0.321, 7.244, 0.91], [3.694, 5.094, 5.758], [6.437, 9.113, 7.401], [6.612, 7.308, 9.396], [3.465, 1.004, 0.624], [2.007, 9.039, 1.916], [2.036, 8.709, 4.903], [8.274, 0.634, 3.269], [3.18, 3.375, 9.842], [8.214, 5.722, 2.469], [6.053, 9.558, 4.745], [2.945, 1.023, 8.536], [0.027, 4.731, 1.547], [1.566, 0.804, 6.009], [8.696, 3.1, 2.522]], "Si": [[5.878, 5.853, 9.208], [5.388, 9.089, 6.155], [7.621, 3.443, 8.292], [2.677, 1.831, 9.872], [0.725, 5.72, 0.461], [6.125, 8.818, 8.971], [7.576, 1.976, 2.688], [9.331, 4.576, 2.687], [0.485, 8.781, 1.364], [1.533, 7.782, 6.089], [10.411, 0.619, 9.683], [9.677, 10.428, 3.708], [10.37, 4.545, 7.996], [7.369, 6.439, 3.675], [9.688, 5.889, 5.355], [1.729, 1.464, 4.412], [7.406, 1.064, 10.196], [5.719, 8.961, 3.273], [0.271, 10.284, 6.629], [3.603, 4.544, 0.493], [4.053, 6.413, 6.645]], "Y": [[5.668, 3.749, 5.356], [4.551, 1.821, 2.366], [3.962, 9.296, 0.769]]}}, "run_times": ["a learned potential's quench at 7 K/ps in LAMMPS, 4 melts to a run, 4 runs (398 to 400 atoms): 3,426 to 4,750 s each on 4 vCPUs (AMD EPYC).", "a learned potential's quench of 6 small cells in LAMMPS (78 atoms): 223 s on 4 vCPUs (AMD EPYC).", "r²SCAN relaxation, 6 runs (78 to 83 atoms): 23 to 88 s each on 16 vCPUs (AMD EPYC, Intel Xeon).", "r²SCAN single point, 6 runs (78 to 83 atoms): 5 to 11 s each on 16 vCPUs (AMD EPYC).", "HSE06 single point, 6 runs (78 to 83 atoms): 12 to 55 s each on 16 vCPUs (AMD EPYC, Intel Xeon)."]}